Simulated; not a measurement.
{"material": "P4₂/mnm FeF₂(110) on P3₂21 SiO₂(01-11)", "family": "junctions of semiconductors and insulators", "design": {"substrate": "SiO2", "film": "FeF2", "fit": 1}, "method": "One abrupt interface between two stoichiometric slabs in vacuum, at 0 K, with the film strained to the substrate. Indices are on the axes of each space group's standard setting. Each crystal was relaxed beforehand in r²SCAN+rVV10 in VASP. The learned potential PET-MAD ranked its faces and endings, and with D3 chose the arrangement, and but for magnetic metals and some other magnets set the film's thinning and inner displacements and each slab's far face, which DFT holds as they are. r²SCAN+rVV10 in our DFT code (PAW, 480 eV, dipole correction) relaxed up to 6 Å on each side of the interface, and the same atoms of each slab alone, for up to three pairs of endings. The values are those of the pair with the highest work of separation less the cost of its two cuts, which is the potential's less what the bare slabs gain in DFT. That pair's bare substrate is then looked up in a table, made once beforehand, of the slabs that this library's calculations relaxed for the same cut of that face. The lowest in the same cell and on the same k-mesh is taken, unless one on another mesh, or in a smaller cell that tiles this one, is clearly lower. Any with more paired anions is passed over. The table's slab is run as it stands, in this cell and on this k-mesh, and here it's 0.49 J/m² lower than the search's own. So the work of separation, the substrate's bare levels and the dipole are that slab's. The bare film is the search's own, and may not be its lowest. The field that carries the joined cell's band edges to the interface is still fitted with the search's own slab. Band edges are those of the unstrained bulk crystals in HSE06, plus any spin–orbit shift, lined up by the atoms' potentials in each slab's middle, and followed to the interface along any field there.", "check_against_measurements": {"summary": "The valence offsets were compared with published measurements on 103 pairs, whatever face was measured, and the conduction offsets on 40, many of them derived from measured gaps. They were 0.91 and 0.93 eV off (root mean square). Half of the valence offsets were within 0.38 eV, but 19 missed by over 1 eV, and the worst by 3.9 eV. Sorted afterwards, those with a face that is said to be made neutral by a partly filled plane, or with a warning of a field, did no better than predicting no change, and those with a gap of over 6 eV were about 1.2 eV off. The work and the dipole are unchecked. About a fifth of the library was added after this comparison: most of its magnets, ordered alloys and semimetals, every crystal of over 24 atoms, and those with Pr, Nd or a noble gas.", "properties": {"valence offset": {"bar": "missed, with a mean error in a change of 0.92 eV, against a bar of 0.35 and 1.76 for predicting no change", "least_change_taken_as_resolved": "0.95 eV"}, "conduction offset": {"bar": "missed, with a mean error in a change of 0.70 eV, against a bar of 0.35 and 1.42 for predicting no change", "least_change_taken_as_resolved": "0.95 eV"}}}, "warnings": ["HSE06 can miss a magnet's gap by over 1 eV. It makes those of iron(III)'s and chromium(III)'s oxides too wide, and those of manganese(II)'s compounds too narrow.", "Nothing tests how far the two crystals would react in time, or whether this interface could be grown. Other faces, endings or oxygen contents can give very different values."], "caution": "Some of these results are doubtful; see the notes after them.", "substrate": {"formula": "SiO2", "space_group": "P3_221", "lattice_lengths_A": [4.874, 4.874, 5.383], "face": "(01-11)", "cells_in_the_ending": 1, "outer_planes_before_relaxing": "O, SiO at 0.9 Å, SiO₂ at 1.3 Å, SiO at 1.7 Å", "on_the_relaxed_bare_face": "each element's outermost atom lies at a depth of 0.0 Å for O and 0.9 Å for Si", "hse06_gap_eV": 7.86, "r2scan_rvv10_gap_without_spin_orbit_coupling_eV": 6.59, "spin_orbit_coupling_included": false, "bare_ionisation_energy_eV": 9.22, "bare_electron_affinity_eV": 1.36}, "film": {"formula": "FeF2", "space_group": "P4_2/mnm", "lattice_lengths_A": [4.618, 4.618, 3.331], "face": "(110)", "cells_in_the_ending": 1, "outer_planes_before_relaxing": "F, Fe₂F₂ at 1.3 Å, F at 2.6 Å", "on_the_relaxed_bare_face": "each element's outermost atom lies at a depth of 0.0 Å for F and 1.1 Å for Fe", "space_group_note": "The group is that without the spins. The cell was relaxed in a magnetic order of lower symmetry.", "note": "The lattice lengths are the unstrained crystal's, and the bare levels the strained film's.", "hse06_gap_eV": 3.71, "r2scan_rvv10_gap_without_spin_orbit_coupling_eV": 1.29, "spin_orbit_coupling_included": false, "bare_ionisation_energy_eV": 5.84, "bare_electron_affinity_eV": 2.14}, "fit": "3 cells of FeF₂(110) on 2 of SiO₂(01-11), with [1-1-1] along [1-213], in 66.7 Å² and 234 atoms; the film is strained by +4.7% and −2.4% in the plane and −0.2% along its normal", "values": {"valence_offset_eV": 3.56, "conduction_offset_eV": -0.59, "work_of_separation_J_per_m2": 1.3, "shortest_distance_across_A": 1.61, "interface_dipole_eV": 0.19, "alignment": "straddling (type I), with the lower conduction edge in FeF₂ and the higher valence edge in FeF₂"}, "standard_errors": {}, "definitions": {"valence_offset_eV": "The film's valence edge less the substrate's.", "conduction_offset_eV": "The film's conduction edge less the substrate's.", "work_of_separation_J_per_m2": "The energy to part the interface into two relaxed slabs, with the film still strained.", "shortest_distance_across_A": "The shortest distance between an atom of the substrate and one of the film.", "interface_dipole_eV": "How far joining raises the film's levels against the substrate's, from where a common vacuum level puts them."}, "search": ["the learned potential PET-MAD, with D3's dispersion, relaxed 32 placings, and has a work of separation of 2.37 J/m² for this one, against its own bare slabs", "SiO₂ ends, before relaxing and in one cell of its face, in O, SiO at 0.9 Å, SiO₂ at 1.3 Å, SiO at 1.7 Å", "FeF₂ ends, before relaxing and in one cell of its face, in F, Fe₂F₂ at 1.3 Å, F at 2.6 Å", "the potential has no spin, and was given Zn in place of Fe"], "other_endings": [], "bonding": "shortest distance across 1.61 Å (F–Si, the film's atom first); contacts within 1.17 times their covalent radii and 0.7 Å of both atoms' shortest: F–Si 3.0 per nm² at 1.61–1.63 Å, Fe–O 4.5 per nm² at 1.89–2.15 Å", "magnetism": ["bulk FeF₂ is antiferromagnetic, with 3.7 µB on Fe, which came lowest from 7 collinear starts in VASP's r²SCAN before it was relaxed; longer and non-collinear orders weren't tried, and the real crystal's may differ", "in our DFT code's spheres, which differ from VASP's, its magnetic atoms nearest the interface have 3.3 to 3.4 µB on Fe, against 3.3 to 3.4 µB on Fe at the bare face; inside the slab they have 3.4 µB on Fe", "FeF₂'s cells are counted as magnetic ones, and its slab's moments needn't cancel", "with spins started as in the bulk, the joined cell has 0.0 µB, and its parts 0.0"], "moments_of_the_structures_atoms_bohr_magnetons": [-0.0, -0.0, 0.0, -0.0, 0.0, -0.0, -0.0, -0.0, 0.0, 0.0, -0.0, -0.0, 0.0, -0.0, 0.0, 0.0, -0.0, 0.0, 0.0, -0.0, -0.0, 0.0, 0.0, -0.0, 0.0, -0.0, 0.0, 0.0, 0.0, -0.0, 0.0, 0.0, 0.0, 0.0, 0.0, 0.0, 0.0, 0.0, 0.0, 0.0, 0.0, 0.0, 0.0, 0.0, 0.0, 0.0, -0.0, 0.0, 0.0, 0.0, -0.0, 0.0, 0.0, 0.07, 0.0, 0.0, -0.0, -0.0, -0.0, -0.0, 0.0, -0.0, -0.0, -0.0, -0.0, -0.0, -0.0, -0.0, 0.0, -0.0, -0.0, -0.0, 0.0, -0.0, -0.0, 0.0, -0.0, 0.0, -0.0, 0.0, 0.0, 0.0, 0.0, 0.0, 0.0, 0.0, -0.0, 0.0, 0.0, -0.0, -0.0, -0.0, -0.0, -0.0, 0.0, -0.0, 0.0, -0.0, -0.0, -0.0, 0.0, -0.0, -0.0, -0.0, 0.0, 0.0, -0.0, -0.07, -0.11, 3.32, -3.37, 0.05, 0.05, 0.01, -0.01, 3.36, -3.42, 0.01, 0.01, -0.01, -0.01, 3.38, -3.42, 0.01, 0.01, -0.0, -0.0, 3.38, -3.42, 0.01, 0.01, -0.0, -0.0, 3.38, -3.42, 0.01, 0.01, -0.01, -0.0, 3.41, -3.4, 0.0, 0.01, 0.02, -0.01, 3.33, -3.37, 0.02, 0.0, 0.02, -0.11, 3.32, -3.37, 0.05, 0.05, 0.01, -0.01, 3.36, -3.42, 0.01, 0.01, -0.01, -0.01, 3.38, -3.42, 0.01, 0.01, -0.0, -0.0, 3.38, -3.42, 0.01, 0.01, -0.0, -0.0, 3.38, -3.42, 0.01, 0.01, -0.0, -0.01, 3.38, -3.42, 0.01, 0.0, -0.02, -0.01, 3.3, -3.32, 0.01, -0.01, -0.03, -0.11, 3.32, -3.37, 0.05, 0.05, 0.01, -0.01, 3.36, -3.42, 0.01, 0.01, -0.01, -0.01, 3.38, -3.42, 0.01, 0.01, -0.0, -0.0, 3.38, -3.42, 0.01, 0.01, -0.0, -0.01, 3.38, -3.42, 0.01, 0.01, 0.0, -0.0, 3.32, -3.4, 0.01, 0.0, -0.02, 0.04, 3.29, -3.27, 0.03, -0.04, -0.01], "structure": {"cell_A": [[-2.437, 6.84, 0.0], [-9.748, 0.0, 0.0], [0.0, 0.0, 56.0]], "symbols": "O Si O O Si O O Si O O Si O O Si O O Si O O Si O O Si O O Si O O Si O O Si O O Si O O Si O O Si O O Si O O Si O O Si O O Si O O Si O O Si O O Si O O Si O O Si O O Si O O Si O O Si O O Si O O Si O O Si O O Si O O Si O O Si O O Si O O Si O O Si O O Si O F Fe Fe F F F F Fe Fe F F F F Fe Fe F F F F Fe Fe F F F F Fe Fe F F F F Fe Fe F F F F Fe Fe F F F F Fe Fe F F F F Fe Fe F F F F Fe Fe F F F F Fe Fe F F F F Fe Fe F F F F Fe Fe F F F F Fe Fe F F F F Fe Fe F F F F Fe Fe F F F F Fe Fe F F F F Fe Fe F F F F Fe Fe F F F F Fe Fe F F F F Fe Fe F F F", "substrate_atoms": 108, "positions_from_the_learned_potential_A": [[-11.08, 5.48, 7.2], [-1.07, 0.56, 9.17], [-3.07, 3.47, 8.0], [-9.86, 1.62, 8.47], [-2.14, 4.82, 8.32], [-2.57, 0.99, 9.02], [-8.1, 5.86, 9.11], [-3.56, 2.27, 8.89], [-11.04, 4.31, 9.68], [-3.77, 2.71, 10.45], [-11.03, 4.7, 11.21], [-0.72, 0.84, 11.12], [-10.04, 5.97, 11.49], [-9.58, 2.24, 11.64], [-2.69, 5.14, 11.84], [-10.6, 3.39, 12.07], [-8.59, 6.33, 12.06], [-3.77, 1.92, 12.9], [-8.64, 6.65, 13.64], [-3.74, 2.18, 14.49], [-10.51, 5.11, 14.64], [-2.78, 3.44, 14.81], [-9.57, 6.4, 14.93], [-10.09, 2.52, 15.04], [-3.2, 0.85, 15.22], [-11.05, 3.78, 15.36], [-8.64, 6.16, 16.22], [-11.08, 4.04, 16.96], [-8.62, 6.42, 17.81], [-3.2, 2.51, 17.96], [-0.35, 0.84, 18.13], [-2.26, 3.8, 18.25], [-10.09, 6.76, 18.36], [-8.07, 5.08, 18.54], [-3.74, 1.18, 18.69], [-1.33, 3.55, 19.54], [-3.77, 1.44, 20.28], [-11.04, 3.81, 21.15], [-8.06, 6.72, 21.21], [-10.08, 5.07, 21.43], [-9.58, 1.17, 21.57], [-2.76, 4.16, 21.74], [-10.5, 2.47, 21.85], [-8.6, 5.41, 21.98], [-3.79, 0.89, 22.85], [-8.59, 5.74, 23.55], [-3.71, 1.26, 24.42], [-10.45, 4.19, 24.48], [-2.76, 2.55, 24.62], [-9.45, 5.43, 24.91], [-10.1, 1.54, 24.81], [-10.46, 6.7, 25.13], [-1.26, 2.84, 25.09], [-8.52, 5.13, 26.13], [-6.2, 5.48, 7.2], [-5.94, 0.56, 9.17], [-7.94, 3.47, 8.0], [-4.99, 1.62, 8.47], [-7.02, 4.82, 8.32], [-7.45, 0.99, 9.02], [-3.23, 5.86, 9.11], [-8.44, 2.27, 8.89], [-6.17, 4.31, 9.68], [-8.65, 2.71, 10.45], [-6.15, 4.7, 11.21], [-5.6, 0.84, 11.12], [-5.16, 5.97, 11.49], [-4.7, 2.24, 11.64], [-7.57, 5.14, 11.84], [-5.73, 3.39, 12.07], [-3.71, 6.33, 12.06], [-8.64, 1.92, 12.9], [-3.77, 6.65, 13.64], [-8.62, 2.18, 14.49], [-5.64, 5.11, 14.64], [-7.66, 3.44, 14.81], [-4.7, 6.4, 14.93], [-5.22, 2.52, 15.04], [-8.07, 0.85, 15.22], [-6.18, 3.78, 15.36], [-3.77, 6.16, 16.22], [-6.2, 4.04, 16.96], [-3.74, 6.42, 17.81], [-8.07, 2.51, 17.96], [-5.22, 0.84, 18.13], [-7.14, 3.8, 18.25], [-5.22, 6.76, 18.36], [-3.2, 5.08, 18.54], [-8.62, 1.18, 18.69], [-6.2, 3.55, 19.54], [-8.64, 1.44, 20.28], [-6.17, 3.8, 21.15], [-3.23, 6.73, 21.35], [-5.2, 5.03, 21.53], [-4.71, 1.16, 21.56], [-7.65, 4.14, 21.67], [-5.64, 2.45, 21.86], [-3.73, 5.4, 22.11], [-8.59, 0.89, 22.79], [-3.76, 5.65, 23.72], [-8.59, 1.16, 24.38], [-5.68, 4.26, 24.71], [-7.66, 2.47, 24.63], [-4.67, 5.49, 25.06], [-5.18, 1.64, 24.97], [-3.12, 0.01, 25.25], [-6.22, 2.85, 25.19], [-3.88, 5.19, 26.44], [-3.69, 5.37, 48.8], [-1.26, 3.09, 47.5], [-4.91, 4.23, 47.75], [-6.41, 5.72, 47.71], [-3.43, 2.74, 47.71], [-3.71, 5.36, 46.32], [-1.27, 3.08, 45.56], [-3.71, 5.36, 44.37], [-2.49, 1.94, 44.29], [-3.95, 3.31, 44.33], [-5.9, 5.13, 44.33], [-1.27, 3.08, 43.07], [-3.71, 5.36, 42.39], [-1.27, 3.08, 41.1], [-4.93, 4.22, 41.1], [-6.41, 5.58, 41.1], [-3.44, 2.87, 41.1], [-3.71, 5.36, 39.81], [-1.27, 3.08, 39.13], [-3.71, 5.36, 37.84], [-2.49, 1.94, 37.84], [-3.97, 3.3, 37.84], [-5.88, 5.15, 37.84], [-1.27, 3.08, 36.55], [-3.71, 5.36, 35.87], [-1.27, 3.08, 34.58], [-4.93, 4.22, 34.58], [-6.41, 5.58, 34.58], [-3.44, 2.87, 34.58], [-3.71, 5.36, 33.29], [-1.27, 3.08, 32.61], [-3.67, 5.34, 31.28], [-2.49, 1.93, 31.39], [-3.95, 3.32, 31.33], [-5.86, 5.13, 31.29], [-1.24, 2.99, 30.06], [-3.6, 5.18, 29.25], [-10.25, 2.21, 28.45], [-4.84, 4.2, 28.06], [-6.32, 5.58, 28.08], [-3.88, 2.52, 27.69], [-1.3, 3.05, 26.69], [-6.12, 3.09, 48.8], [-3.7, 0.81, 47.5], [-7.35, 1.95, 47.75], [-8.84, 3.44, 47.71], [-5.86, 0.46, 47.71], [-6.15, 3.08, 46.32], [-3.7, 0.8, 45.56], [-6.14, 3.08, 44.37], [-7.36, 6.5, 44.29], [-6.39, 1.03, 44.33], [-8.34, 2.85, 44.33], [-3.71, 0.8, 43.07], [-6.14, 3.08, 42.39], [-3.71, 0.8, 41.1], [-7.36, 1.94, 41.1], [-8.85, 3.3, 41.1], [-5.88, 0.59, 41.1], [-6.14, 3.08, 39.81], [-3.71, 0.8, 39.13], [-6.14, 3.08, 37.84], [-7.36, 6.5, 37.84], [-6.41, 1.01, 37.84], [-8.32, 2.87, 37.84], [-3.71, 0.8, 36.55], [-6.14, 3.08, 35.87], [-3.71, 0.8, 34.58], [-7.36, 1.94, 34.58], [-8.85, 3.3, 34.58], [-5.88, 0.59, 34.58], [-6.14, 3.08, 33.29], [-3.71, 0.8, 32.61], [-6.14, 3.11, 31.33], [-7.37, 6.49, 31.33], [-6.41, 1.06, 31.29], [-8.29, 2.89, 31.36], [-3.74, 0.82, 30.12], [-6.05, 3.06, 29.34], [-3.78, 0.68, 28.15], [-7.35, 1.79, 28.41], [-8.64, 3.34, 28.43], [-5.9, 0.55, 28.09], [-6.41, 2.98, 26.79], [-8.56, 0.81, 48.8], [-8.57, 5.37, 47.5], [-2.47, 6.51, 47.75], [-1.53, 1.16, 47.71], [-10.74, 5.02, 47.71], [-8.58, 0.8, 46.32], [-8.58, 5.36, 45.56], [-8.58, 0.8, 44.37], [-9.8, 4.22, 44.29], [-11.26, 5.59, 44.33], [-1.02, 0.57, 44.33], [-8.58, 5.36, 43.07], [-8.58, 0.8, 42.39], [-8.58, 5.36, 41.1], [-2.49, 6.5, 41.1], [-1.54, 1.01, 41.1], [-10.75, 5.15, 41.1], [-8.58, 0.8, 39.81], [-8.58, 5.36, 39.13], [-8.58, 0.8, 37.84], [-9.8, 4.22, 37.84], [-11.28, 5.58, 37.84], [-1.01, 0.59, 37.84], [-8.58, 5.36, 36.55], [-8.58, 0.8, 35.87], [-8.58, 5.36, 34.58], [-2.49, 6.5, 34.58], [-1.54, 1.01, 34.58], [-10.75, 5.15, 34.58], [-8.58, 0.8, 33.29], [-8.58, 5.36, 32.61], [-8.55, 0.76, 31.41], [-9.77, 4.23, 31.3], [-11.27, 5.56, 31.34], [-1.07, 0.51, 31.33], [-8.58, 5.43, 30.05], [-8.77, 0.96, 29.54], [-8.69, 5.34, 28.0], [-2.6, 6.15, 27.58], [-1.7, 0.7, 28.09], [-10.7, 5.39, 28.13], [-9.0, 1.12, 27.2]], "relaxed_positions_A": [[-11.08, 5.48, 7.2], [-1.07, 0.56, 9.17], [-3.07, 3.47, 8.0], [-9.86, 1.62, 8.47], [-2.14, 4.82, 8.32], [-2.57, 0.99, 9.02], [-8.1, 5.86, 9.11], [-3.56, 2.27, 8.89], [-11.04, 4.31, 9.68], [-3.77, 2.71, 10.45], [-11.03, 4.7, 11.21], [-0.72, 0.84, 11.12], [-10.04, 5.97, 11.49], [-9.58, 2.24, 11.64], [-2.69, 5.14, 11.84], [-10.6, 3.39, 12.07], [-8.59, 6.33, 12.06], [-3.77, 1.92, 12.9], [-8.64, 6.65, 13.64], [-3.74, 2.18, 14.49], [-10.51, 5.11, 14.64], [-2.78, 3.44, 14.81], [-9.57, 6.4, 14.93], [-10.09, 2.52, 15.04], [-3.2, 0.85, 15.22], [-11.05, 3.78, 15.36], [-8.64, 6.16, 16.22], [-11.08, 4.04, 16.96], [-8.62, 6.42, 17.81], [-3.2, 2.51, 17.96], [-0.35, 0.84, 18.13], [-2.26, 3.8, 18.25], [-10.09, 6.76, 18.36], [-8.07, 5.08, 18.54], [-3.74, 1.18, 18.69], [-1.33, 3.55, 19.54], [-3.77, 1.44, 20.28], [-11.05, 3.81, 21.14], [-8.07, 6.72, 21.19], [-10.08, 5.07, 21.44], [-9.58, 1.17, 21.56], [-2.76, 4.15, 21.74], [-10.5, 2.47, 21.86], [-8.61, 5.41, 21.98], [-3.8, 0.88, 22.84], [-8.59, 5.75, 23.55], [-3.73, 1.26, 24.41], [-10.45, 4.19, 24.47], [-2.77, 2.55, 24.6], [-9.46, 5.44, 24.89], [-10.12, 1.54, 24.81], [-10.47, 6.7, 25.13], [-1.27, 2.84, 25.08], [-8.53, 5.14, 26.13], [-6.2, 5.48, 7.2], [-5.94, 0.56, 9.17], [-7.94, 3.47, 8.0], [-4.99, 1.62, 8.47], [-7.02, 4.82, 8.32], [-7.45, 0.99, 9.02], [-3.23, 5.86, 9.11], [-8.44, 2.27, 8.89], [-6.17, 4.31, 9.68], [-8.65, 2.71, 10.45], [-6.15, 4.7, 11.21], [-5.6, 0.84, 11.12], [-5.16, 5.97, 11.49], [-4.7, 2.24, 11.64], [-7.57, 5.14, 11.84], [-5.73, 3.39, 12.07], [-3.71, 6.33, 12.06], [-8.64, 1.92, 12.9], [-3.77, 6.65, 13.64], [-8.62, 2.18, 14.49], [-5.64, 5.11, 14.64], [-7.66, 3.44, 14.81], [-4.7, 6.4, 14.93], [-5.22, 2.52, 15.04], [-8.07, 0.85, 15.22], [-6.18, 3.78, 15.36], [-3.77, 6.16, 16.22], [-6.2, 4.04, 16.96], [-3.74, 6.42, 17.81], [-8.07, 2.51, 17.96], [-5.22, 0.84, 18.13], [-7.14, 3.8, 18.25], [-5.22, 6.76, 18.36], [-3.2, 5.08, 18.54], [-8.62, 1.18, 18.69], [-6.2, 3.55, 19.54], [-8.64, 1.44, 20.28], [-6.18, 3.8, 21.14], [-3.23, 6.73, 21.33], [-5.2, 5.04, 21.52], [-4.72, 1.16, 21.55], [-7.66, 4.14, 21.68], [-5.65, 2.45, 21.86], [-3.74, 5.4, 22.09], [-8.59, 0.89, 22.79], [-3.76, 5.68, 23.69], [-8.6, 1.16, 24.38], [-5.7, 4.27, 24.65], [-7.67, 2.47, 24.65], [-4.68, 5.5, 25.03], [-5.19, 1.65, 24.98], [-3.15, 0.01, 25.25], [-6.22, 2.86, 25.17], [-3.9, 5.19, 26.4], [-3.68, 5.37, 48.86], [-1.26, 3.08, 47.57], [-4.91, 4.23, 47.81], [-6.4, 5.71, 47.77], [-3.42, 2.73, 47.77], [-3.7, 5.36, 46.38], [-1.26, 3.08, 45.62], [-3.7, 5.36, 44.43], [-2.48, 1.94, 44.35], [-3.95, 3.31, 44.39], [-5.89, 5.13, 44.39], [-1.26, 3.08, 43.13], [-3.7, 5.36, 42.45], [-1.27, 3.08, 41.16], [-4.92, 4.22, 41.16], [-6.4, 5.57, 41.16], [-3.44, 2.87, 41.16], [-3.7, 5.36, 39.87], [-1.27, 3.08, 39.19], [-3.7, 5.36, 37.9], [-2.49, 1.94, 37.9], [-3.97, 3.29, 37.9], [-5.87, 5.15, 37.9], [-1.26, 3.08, 36.61], [-3.7, 5.36, 35.93], [-1.27, 3.08, 34.64], [-4.92, 4.22, 34.64], [-6.4, 5.57, 34.64], [-3.44, 2.87, 34.64], [-3.7, 5.36, 33.35], [-1.27, 3.08, 32.67], [-3.68, 5.33, 31.33], [-2.5, 1.93, 31.4], [-3.97, 3.27, 31.4], [-5.85, 5.17, 31.34], [-1.24, 3.01, 30.06], [-3.59, 5.12, 29.33], [-10.27, 2.2, 28.48], [-4.85, 4.17, 28.02], [-6.31, 5.53, 28.09], [-3.84, 2.53, 27.67], [-1.33, 3.05, 26.67], [-6.12, 3.09, 48.86], [-3.69, 0.8, 47.57], [-7.34, 1.95, 47.81], [-8.84, 3.43, 47.77], [-5.86, 0.45, 47.77], [-6.14, 3.08, 46.38], [-3.7, 0.8, 45.62], [-6.14, 3.08, 44.43], [-7.36, 6.5, 44.35], [-6.38, 1.03, 44.39], [-8.33, 2.85, 44.39], [-3.7, 0.8, 43.13], [-6.14, 3.08, 42.45], [-3.7, 0.8, 41.16], [-7.36, 1.94, 41.16], [-8.84, 3.29, 41.16], [-5.87, 0.59, 41.16], [-6.14, 3.08, 39.87], [-3.7, 0.8, 39.19], [-6.14, 3.08, 37.9], [-7.36, 6.5, 37.9], [-6.4, 1.01, 37.9], [-8.31, 2.87, 37.9], [-3.7, 0.8, 36.61], [-6.14, 3.08, 35.93], [-3.7, 0.8, 34.64], [-7.36, 1.94, 34.64], [-8.84, 3.29, 34.64], [-5.87, 0.59, 34.64], [-6.14, 3.08, 33.35], [-3.7, 0.8, 32.67], [-6.13, 3.09, 31.38], [-7.36, 6.5, 31.36], [-6.43, 1.01, 31.35], [-8.3, 2.9, 31.39], [-3.73, 0.82, 30.09], [-6.02, 3.05, 29.4], [-3.76, 0.66, 28.07], [-7.36, 1.78, 28.36], [-8.57, 3.33, 28.46], [-5.89, 0.59, 28.07], [-6.37, 3.03, 26.78], [-8.56, 0.81, 48.86], [-8.57, 5.36, 47.57], [-2.47, 6.51, 47.81], [-1.53, 1.15, 47.77], [-10.73, 5.01, 47.77], [-8.58, 0.8, 46.38], [-8.57, 5.36, 45.62], [-8.58, 0.8, 44.43], [-9.79, 4.22, 44.35], [-11.26, 5.59, 44.39], [-1.02, 0.57, 44.39], [-8.58, 5.36, 43.13], [-8.58, 0.8, 42.45], [-8.58, 5.36, 41.16], [-2.49, 6.5, 41.16], [-1.53, 1.01, 41.16], [-10.75, 5.15, 41.16], [-8.58, 0.8, 39.87], [-8.58, 5.36, 39.19], [-8.58, 0.8, 37.9], [-9.8, 4.22, 37.9], [-11.28, 5.57, 37.9], [-1.0, 0.59, 37.9], [-8.58, 5.36, 36.61], [-8.58, 0.8, 35.93], [-8.58, 5.36, 34.64], [-2.49, 6.5, 34.64], [-1.53, 1.01, 34.64], [-10.75, 5.15, 34.64], [-8.58, 0.8, 33.35], [-8.58, 5.36, 32.67], [-8.59, 0.78, 31.44], [-9.78, 4.24, 31.35], [-11.28, 5.54, 31.38], [-1.04, 0.56, 31.39], [-8.58, 5.43, 30.04], [-8.82, 0.91, 29.54], [-8.6, 5.34, 28.01], [-2.6, 6.11, 27.6], [-1.71, 0.64, 27.98], [-10.68, 5.39, 28.13], [-9.01, 1.18, 27.18]], "largest_force_eV_per_A": 0.037}, "notes_on_the_results": {"warnings": ["The slab of SiO₂ carries a field, by which its levels are put 0.25 eV higher at the interface than in its middle. The values are less sure for that.", "Alone, the slab of SiO₂ has states deep in its gap, as a face that isn't fully reconstructed does. Its bare levels, the dipole and the work may therefore be far from a real surface's, and so may the line-up where the crystals hardly bond.", "Alone, the slab of FeF₂ has states deep in its gap, as a face that isn't fully reconstructed does. Its bare levels, the dipole and the work may therefore be far from a real surface's, and so may the line-up where the crystals hardly bond.", "FeF₂'s d shells can be filled in several ways of nearly equal energy, and no lower one was sought, in the bulk or in a slab. Its gap and the work are less sure for that.", "The joined cell has rearranged, moving an atom of F in FeF₂ by 3.3 Å, and another search could end elsewhere.", "The crystals have begun to react or mix, and the values include that. These atoms have lost at least half of their shortest bonds to their own crystal, and are bonded to the other: 1 F of FeF₂ (from Fe to Si).", "Alone, the slab of SiO₂ has rearranged, moving an atom of O by 1.9 Å. Its bare levels are that slab's, and the work is measured against it.", "The method joins the film to the table's slab again only where under 0.5 J/m² of work is left, so this joined cell is the search's own, and may not be the lowest. A lower one would have a higher work, and could have another line-up and dipole.", "The comparison with measurements had each search's own bare slabs and joined cell, so it doesn't test a work that is found this way."]}, "run_times": ["structure search with the learned potential PET-MAD and D3 (234 atoms): 990 s on 16 vCPUs (AMD EPYC).", "r²SCAN+rVV10 potentials and edges of a bulk crystal in our DFT code, 2 runs (6 to 9 atoms): 6 to 8 s each on 16 vCPUs (AMD EPYC).", "HSE06 band edges of a bulk crystal in our DFT code, 2 runs (6 to 9 atoms): 11 to 16 s each on 16 vCPUs (AMD EPYC).", "r²SCAN+rVV10 relaxation of a slab in our DFT code, 3 runs (108 to 234 atoms): 127 to 2,543 s each on 16 vCPUs (AMD EPYC).", "r²SCAN+rVV10 single point of a slab in our DFT code (234 atoms): 969 s on 60 vCPUs (Intel Xeon).", "r²SCAN+rVV10 single point of a slab in our DFT code, 2 runs (108 to 126 atoms): 34 to 542 s each on 16 vCPUs (AMD EPYC).", "r²SCAN+rVV10 single point of the table's slab in our DFT code (108 atoms): 57 s on 16 vCPUs (Intel Xeon).", "HSE06 band edges of SiO₂, at listed points and over the zone, in our DFT code (9 atoms): 8 s on 16 vCPUs (AMD EPYC).", "HSE06 band edges of FeF₂, at listed points and over the zone, in our DFT code (6 atoms): 15 s on 16 vCPUs (AMD EPYC)."]}